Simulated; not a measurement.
{"formula": "LaMnOSe2", "space_group": "C2/m", "property": "magnetic ground state among collinear orders", "method": {"name": "r²SCAN", "program": "dft", "known_error": "On metals of V to Ni other than oxides and halides in our tests, it told rightly whether a magnet has a net moment or is an antiferromagnet in 82 of 96, made strong magnets' net moments 14% too large on average, and gave moments to 13 of 22 that have no magnetic order. Its competing phases and elements may have used one too. Put on one zero, their energies agreed within 0.13 meV per atom in nine of ten, but about one magnetic run in fifty ended in another state."}, "notes": ["The moments are spins alone, and a site's is that within a sphere whose radius is about 0.4 of its atom's shortest bond.", "A label such as Mn1 counts that element's sites, in the structure's order.", "The polarisation is averaged over about 0.1 eV.", "Moments that are too large can reverse the polarisation's sign, as they do in iron.", "In our tests r²SCAN made most magnetic metals' net moments too large, a few by over half. A weak moment can be several times too large, and even a large one may not be real.", "Without a U, r²SCAN can turn an insulating sulfide or selenide with moments into a metal, as r²SCAN did GaV₄S₈ in our tests, though most such metals had no gap in HSE06 either."], "caution": "Some of these results are doubtful; see the notes after them.", "values": {"magnetic_order": "ferromagnetic", "kind_of_order_is_decided_in_this_method": true, "net_moment_μB_per_formula_unit": 4.01, "magnetisation_T": 0.48, "site_moments_μB": {"Mn1": 3.91, "Mn2": 3.44, "Se2": -0.13}, "spin_polarisation_at_fermi_level_percent": 91, "list_of_orders": [{"order": "parallel spins", "energy_meV_per_magnetic_atom": 0}, {"order": "spins opposed in none of the Mn1–Mn1 pairs at 3.97 Å, none of the Mn2–Mn2 pairs at 3.97 Å, half of the Mn1–Mn2 pairs at 4.72 Å and none of the Mn1–Mn1 pairs at 6.08 Å", "energy_meV_per_magnetic_atom": 24}, {"order": "spins opposed in none of the Mn1–Mn1 pairs at 3.97 Å, all of the Mn2–Mn2 pairs at 3.97 Å, half of the Mn1–Mn2 pairs at 4.72 Å and none of the Mn1–Mn1 pairs at 6.08 Å", "energy_meV_per_magnetic_atom": 32}, {"order": "spins opposed in all of the Mn1–Mn1 pairs at 3.97 Å, none of the Mn2–Mn2 pairs at 3.97 Å, half of the Mn1–Mn2 pairs at 4.72 Å and half of the Mn1–Mn1 pairs at 6.08 Å", "energy_meV_per_magnetic_atom": 44}]}, "structure": {"cell": {"a": 11.499, "b": 3.968, "c": 8.569, "beta": 90.97}, "sites": [["La", "4i", 0.2288, 0, 0.6925], ["Mn", "2a", 0, 0, 0], ["Mn", "2d", 0, 0.5, 0.5], ["O", "4i", 0.3361, 0, 0.4429], ["Se", "4i", 0.0467, 0, 0.2975], ["Se", "4i", 0.3571, 0, 0.029]], "relaxed_in": "r²SCAN", "starting_structure": "a guess, made by putting other elements into another crystal's structure, and relaxing or resizing it with learned potentials"}, "ground_state": {"method": "r²SCAN", "program": "dft", "energy_above_hull_meV_per_atom": 2}, "notes_on_the_results": {"notes": ["By their coarse meshes of k-points, the list's energies can be several meV off.", "This is the lowest state found from 11 collinear starts. The list's distances and energies, per Mn, are from rougher runs with fewer k-points, on the structure relaxed from parallel spins. With the two compared states relaxed and with the full k-points, the best other state of short period (spins opposed in none of the Mn1–Mn1 pairs at 3.97 Å, none of Mn2–Mn2 at 3.97 Å, all of Mn1–Mn2 at 4.72 Å and none of Mn1–Mn1 at 6.08 Å) lies 27 meV per Mn higher. An order that turns over less often, as with two layers up and two down, lies closer to parallel spins, at +18.8 meV per Mn with the full k-points, but isn't counted as the best other state. The list leaves out further states, from +45 up.", "It isn't a half-metal: the minority spin has a gap of 0.61 eV, but the Fermi level lies 0.05 eV below it."]}}